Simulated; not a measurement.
{"series": "Pairs of a vacancy of In with a defect on a site of P in zinc-blende InP, at the charge -2", "what_changes": "the partner", "about": "These values are gathered from the members' own records, and the series may have further members that aren't given here. A pair of members is compared in the methods that have both. The methods disagree on it if two put it in opposite orders, each by more than any stated margin, and it's otherwise too close to tell if one is within that margin. Signs are counted likewise. A percentage is null where the mean size is within the margin. Agreement between methods doesn't show that they're right.", "quantities": [{"quantity": "the relaxation volume with the Fermi level tied to the valence band's edge, in Å³", "methods_and_checks": ["Plane-wave PAW DFT, from supercells' stresses, with each method on its own lattice. Against measurements, and as a share of their mean size, HSE06 missed the volumes of 12 dopants in Si, Ge, GaAs and diamond by 20% on average, the pressure shifts of 16 levels in Si, Ge, GaAs and InP by 19%, and the traceless dipoles of 6 defects in Si and diamond by 26%, with every clear sign right. Most of those levels' shifts are largely the band's own. No other host was checked, and so no oxide or nitride."], "members": [{"member": "N on a site of P", "HSE06": -27.6, "DD-r²SCAN": -28.6, "r²SCAN": -30.4}, {"member": "O on a site of P", "HSE06": -32.4, "DD-r²SCAN": -32.8, "r²SCAN": -33.5}, {"member": "S on a site of P", "HSE06": -17.8, "DD-r²SCAN": -18.3, "r²SCAN": -19.3}, {"member": "Se on a site of P", "HSE06": -14.6, "DD-r²SCAN": -14.9, "r²SCAN": -15.7}, {"member": "a vacancy of P", "HSE06": -29.7, "DD-r²SCAN": -30.6, "r²SCAN": -31.8}], "agreement": {"margin": 0.7, "all methods": {"on_each_member's_sign": {"agree": 5, "disagree": 0}, "on_each_pair's_order": {"agree": 10, "disagree": 0}}, "DD-r²SCAN against HSE06": {"on_each_member's_sign": {"agree": 5, "disagree": 0}, "on_each_pair's_order": {"agree": 10, "disagree": 0}, "mean_difference": -0.62, "mean_absolute_difference_as_percent_of_the_mean_size": 2.5, "mean_absolute_difference_in_changes_between_members_as_percent_of_their_mean_size": 4.0}, "r²SCAN against HSE06": {"on_each_member's_sign": {"agree": 5, "disagree": 0}, "on_each_pair's_order": {"agree": 10, "disagree": 0}, "mean_difference": -1.72, "mean_absolute_difference_as_percent_of_the_mean_size": 7.0, "mean_absolute_difference_in_changes_between_members_as_percent_of_their_mean_size": 9.3}}}]}